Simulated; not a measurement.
{"series": "Adsorption of compounds of Ru on 4H-SiC(0001), with one H on each top Si atom", "what_changes": "the ligands", "about": "These values are gathered from the members' own records, and the series may have further members that aren't given here. A pair of members is compared in the methods that have both. The methods disagree on it if two put it in opposite orders, each by more than any stated margin, and it's otherwise too close to tell if one is within that margin. Signs are counted likewise. A percentage is null where the mean size is within the margin. Agreement between methods doesn't show that they're right.", "quantities": [{"quantity": "adsorption energy, in eV", "methods_and_checks": ["Plane-wave PAW DFT, with one adsorbate in a periodic slab's cell. A learned potential proposed the poses, r²SCAN+rVV10 relaxed the best, and the other functionals took its lowest structure, which they relaxed again on metals and left as it was elsewhere, so another form may be lower in them. Each value is for the lowest structure found in which the adsorbate stays whole, counted from the clean slab and the free adsorbate, and is negative for binding. A member that reacted in every start, or in effect in its lowest structure, is missing. Reactions weren't searched for and no barrier was calculated, so a member with no remark on a lower product may be only metastable too. Members can also differ in their cell, as each one's coverage shows, and unlike surfaces in their slab's thickness and in how fully they're ended."], "members": [{"member": "RuO4", "note": "1.0 per nm²; no bond to the surface; the search also met a lower product of a reaction, at -4.54 eV in r²SCAN+rVV10; its class is unchecked against measurements", "r²SCAN+rVV10": -0.28, "rev-vdW-DF2": -0.24, "RPBE-D3": -0.33, "HSE06-D3": -0.4, "ωB97M-V": -0.3}, {"member": "RuCp2", "note": "1.0 per nm²; no bond to the surface; its class is unchecked against measurements", "r²SCAN+rVV10": -0.37, "rev-vdW-DF2": -0.35, "RPBE-D3": -0.42, "HSE06-D3": -0.51, "ωB97M-V": -0.48}, {"member": "Ru(EtCp)2", "note": "1.0 per nm²; no bond to the surface; without the slab its periodic images attract it by 0.07 eV in r²SCAN+rVV10; its class is unchecked against measurements", "r²SCAN+rVV10": -0.59, "rev-vdW-DF2": -0.58, "RPBE-D3": -0.64, "HSE06-D3": -0.79, "ωB97M-V": -0.75}], "agreement": {"margin": 0.05, "all methods": {"on_each_member's_sign": {"agree": 3, "disagree": 0}, "on_each_pair's_order": {"agree": 3, "disagree": 0}}, "rev-vdW-DF2 against r²SCAN+rVV10": {"on_each_member's_sign": {"agree": 3, "disagree": 0}, "on_each_pair's_order": {"agree": 3, "disagree": 0}, "mean_difference": 0.0233, "mean_absolute_difference_as_percent_of_the_mean_size": 5.6, "mean_absolute_difference_in_changes_between_members_as_percent_of_their_mean_size": 9.7}, "RPBE-D3 against r²SCAN+rVV10": {"on_each_member's_sign": {"agree": 3, "disagree": 0}, "on_each_pair's_order": {"agree": 3, "disagree": 0}, "mean_difference": -0.05, "mean_absolute_difference_as_percent_of_the_mean_size": 12.1, "mean_absolute_difference_in_changes_between_members_as_percent_of_their_mean_size": 0.0}, "HSE06-D3 against r²SCAN+rVV10": {"on_each_member's_sign": {"agree": 3, "disagree": 0}, "on_each_pair's_order": {"agree": 3, "disagree": 0}, "mean_difference": -0.153, "mean_absolute_difference_as_percent_of_the_mean_size": 37.1, "mean_absolute_difference_in_changes_between_members_as_percent_of_their_mean_size": 25.8}, "ωB97M-V against r²SCAN+rVV10": {"on_each_member's_sign": {"agree": 3, "disagree": 0}, "on_each_pair's_order": {"agree": 3, "disagree": 0}, "mean_difference": -0.0967, "mean_absolute_difference_as_percent_of_the_mean_size": 23.4, "mean_absolute_difference_in_changes_between_members_as_percent_of_their_mean_size": 45.2}}}]}